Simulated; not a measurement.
{"subject": "Diffusion of B in place of Si, with one Si vacancy, along the coincidence interface of tetragonal MoSi2(110) with N-terminated TiN(111)", "series": ["Vacancies, alone or with a guest, diffusing along the coincidence interface of tetragonal MoSi2(110) with N-terminated TiN(111), in which the moving element changes", "Diffusion of B in place of Si, with one Si vacancy, along interfaces of MoSi2 (C11b), in which the liner or cap changes"], "method": "Plane-wave PAW r²SCAN, at a cutoff of 510 eV, with no spin–orbit coupling, zero-point energy, tunnelling or entropy. The periodic cell has 141 sites and one defect, 9.0 Å from its images. Its size is fixed, as are the atoms at its second interface, 14.2 Å away through the MoSi2 and 9.4 Å on the other side. The perfect crystal's cell has 81 sites, and meshes that are about as dense. The perfect crystal's lowest form was also relaxed in r²SCAN in a cell of 432 sites. That changes its lowest energy by -0.71 eV in r²SCAN, -0.61 eV in PBEsol and -0.59 eV in RPBE, and the segregation energies count from there. The perfect crystal's barriers are still the smaller cell's. A learned potential proposed the defect's forms and the hops between them, some of several atoms at once, from 4.5 Å into the MoSi2, where heights are negative, to 1.0 Å beyond the interface. The guest wasn't tried on the sites of the TiN or inside that, where it may lie lower. An optimiser of ours then relaxed on r²SCAN's forces the forms that might be lowest, and the forms and saddles of the lowest routes, aiming at 0.03 eV/Å, on 6 k-points and with a Gaussian smearing of 0.25 eV. Those runs had no spin. It passed by those of the host's hops that the potential, corrected by the case's DFT results, put about 0.3 eV or more under their route's top. Hops in which atoms pass from site to site in a ring round the cell, or that take an antisite about half its width from the rest of the defect, were left out. Each relaxed hop was traced from end to end, in steps that move no atom by more than about 1 Å, so a short one may have no points but its ends and its top. No frequencies were calculated. Each energy is a single point on 35 k-points, with a search for lower electronic states, extrapolated from a smearing of 0.15 eV. There the program solves a few k-points and interpolates to the rest, and the search's trials take a coarser mesh. The other methods are such single points on r²SCAN's deciding structures, on 35 k-points, scaled to their own volume of MoSi2: PBEsol (480 eV, lengths × 0.9978) and RPBE (480 eV, lengths × 1.0101). Lengths, charges and moments are r²SCAN's. A route is a chain of hops that carries B on without end, at least partly along the named direction, and its migration barrier is its highest point over that defect's lowest form. A guest and its vacancy or extra atom travel together, within about half the cell's width, so routes on which they part are left out. Of the host's atoms only Si was sent from site to site, so forms and routes with antisites weren't sought, though any that turned up count. They could raise or lower the barrier. Each migration barrier counts from the lowest state in its own cell, so where the interface binds the mover it can have a higher one than the crystal and still carry more.", "known_errors": "In random cases without a gap, a second search, twice as hard and on another potential, changed the easiest direction's value by 0.03 eV on average (2% of the mean value), and by over 0.1 eV in 4 of 32, and the other direction's by 0.02 eV on average (1% of the mean value), and by over 0.1 eV in 3 of 32. In tests, mostly of metals' grain boundaries, a new search in a cell of about twice the area changed the easiest direction's value by 0.15 eV on average (8% of the mean value), and by over 0.1 eV in 7 of 12, and the other direction's by 0.13 eV on average (6% of the mean value), and by over 0.1 eV in 3 of 11. One ordered boundary or interface at 0 K isn't a real one, which is more disordered and has many routes. In MoSi2 and WSi2 a defect's energy can converge slowly with the cell's size. So a weak binding's sign may differ at a lower coverage. ", "lab_check": "This sort missed its lab check, of activation energies along wires' interfaces. Differences between liners or caps were off by 0.39 eV, or 128% of their measured size. Real liners and caps are often amorphous, and ours are crystals.", "clean_interface": {"method": "r²SCAN", "surface_cells_of_wire_and_partner": [4, 9], "angle_between_their_shortest_lattice_vectors_deg": 0.1, "wire_strain_percent": 0, "partner_principal_strains_percent": [0.9, 0.6], "wire_thickness_A": 14.2, "partner_thickness_A": 9.4, "wire_atoms_in_a_full_layer": 12, "wire_atoms_added_at_the_interface": 6, "wires_outer_layers": [{"atoms": 6, "spacing_from_the_partners_first_layer_A": 0.97}, {"atoms": 12, "spacing_from_the_partners_first_layer_A": 3.25}], "pairs_across_the_interface": {"Mo-N": {"shortest_A": 2.11, "within_2.7_A": {"pairs_per_nm2": 8.5, "mean_A": 2.15}}, "Mo-Ti": {"shortest_A": 2.66, "within_3.77_A": {"pairs_per_nm2": 8.5, "mean_A": 2.81}}, "Si-N": {"shortest_A": 1.81, "within_2.18_A": {"pairs_per_nm2": 16.9, "mean_A": 1.86}}, "Si-Ti": {"shortest_A": 2.41, "within_3.25_A": {"pairs_per_nm2": 14.1, "mean_A": 2.8}}}, "work_of_separation_J_m2": 3.15, "parted_face": "The faces keep the interface's own arrangement or number of atoms, so they aren't both perfect.", "work_of_adhesion_against_a_perfect_face_J_m2": 2.27, "work_of_parting_one_layer_within_the_wire_J_m2": 4.23, "found_by": "learned potentials' searches over translations and the number of the wire's formula units, with the lowest forms relaxed in r²SCAN. The orientation and termination were chosen, and the interface was kept sharp."}, "in_the_perfect_crystal": [{"defect": "B in place of Si, with one Si vacancy", "searched": {"PET-MAD": {"starts": 42, "forms": 14, "paths": 50}, "r²SCAN": {"forms": 12, "paths": 2, "further_tops_looked_at": 2}}, "forms": [{"form": "A", "B": {"neighbours_A": {"Mo": [2.38, 2.51, 2.51, 2.57, 2.77], "Si": [2.41, 2.56, 2.61, 2.61, 2.66]}, "next_atom_beyond_those_A": 3.16, "Voronoi_volume_A3": 12.6, "from_the_nearest_Si_site_A": 0.15, "Bader_charge_e": -0.57}, "emptiest_Si_site_before_it_was_emptied": {"neighbours_A": {"Si": [2.58, 2.63, 2.63, 2.63, 2.63, 3.2, 3.2, 3.2, 3.2], "Mo": [2.6, 2.6, 2.6, 2.6, 2.62]}, "next_atom_beyond_those_A": 4.11, "Voronoi_volume_A3": 13.4}, "nearest_atom_to_that_site_now_A": 2.47, "B_to_that_A": 5.08, "over_the_lowest_form_eV": {"r²SCAN": 0.0}}, {"form": "B", "B": {"neighbours_A": {"Si": [2.4, 2.61, 2.61, 2.62, 2.62], "Mo": [2.5, 2.51, 2.51, 2.51, 2.76]}, "next_atom_beyond_those_A": 3.19, "Voronoi_volume_A3": 12.6, "from_the_nearest_Si_site_A": 0.14, "Bader_charge_e": -0.56}, "emptiest_Si_site_before_it_was_emptied": {"neighbours_A": {"Si": [2.58, 2.63, 2.63, 2.63, 2.63, 3.2, 3.2, 3.2, 3.2], "Mo": [2.6, 2.6, 2.6, 2.6, 2.62]}, "next_atom_beyond_those_A": 4.11, "Voronoi_volume_A3": 13.4}, "nearest_atom_to_that_site_now_A": 2.46, "B_to_that_A": 6.31, "over_the_lowest_form_eV": {"r²SCAN": 0.04}}, {"form": "C", "B": {"neighbours_A": {"Mo": [2.37, 2.52, 2.52, 2.7, 2.76], "Si": [2.43, 2.44, 2.53, 2.54]}, "next_atom_beyond_those_A": 3.08, "Voronoi_volume_A3": 13.5, "from_the_nearest_Si_site_A": 0.21, "Bader_charge_e": -0.6}, "emptiest_Si_site_before_it_was_emptied": {"neighbours_A": {"Si": [2.58, 2.63, 2.63, 2.63, 2.63, 3.2, 3.2, 3.2, 3.2], "Mo": [2.6, 2.6, 2.6, 2.6, 2.62]}, "next_atom_beyond_those_A": 4.11, "Voronoi_volume_A3": 13.4}, "nearest_atom_to_that_site_now_A": 2.47, "B_to_that_A": 2.84, "over_the_lowest_form_eV": {"r²SCAN": 0.08}}, {"form": "D", "B": {"neighbours_A": {"Si": [2.46, 2.59, 2.59, 2.59, 2.59, 3.19, 3.19, 3.19, 3.19], "Mo": [2.55, 2.55, 2.55, 2.55, 2.58]}, "next_atom_beyond_those_A": 4.06, "Voronoi_volume_A3": 12.7, "from_the_nearest_Si_site_A": 0.07, "Bader_charge_e": -0.54}, "emptiest_Si_site_before_it_was_emptied": {"neighbours_A": {"Si": [2.58, 2.63, 2.63, 2.63, 2.63, 3.2, 3.2, 3.2, 3.2], "Mo": [2.6, 2.6, 2.6, 2.6, 2.62]}, "next_atom_beyond_those_A": 4.11, "Voronoi_volume_A3": 13.4}, "nearest_atom_to_that_site_now_A": 2.47, "B_to_that_A": 5.31, "over_the_lowest_form_eV": {"r²SCAN": 0.09}}, {"form": "E", "B": {"neighbours_A": {"Si": [2.39, 2.46, 2.46, 2.7, 2.7], "Mo": [2.44, 2.44, 2.62, 2.62, 2.77]}, "next_atom_beyond_those_A": 3.2, "Voronoi_volume_A3": 12.7, "from_the_nearest_Si_site_A": 0.2, "Bader_charge_e": -0.61}, "emptiest_Si_site_before_it_was_emptied": {"neighbours_A": {"Si": [2.58, 2.63, 2.63, 2.63, 2.63, 3.2, 3.2, 3.2, 3.2], "Mo": [2.6, 2.6, 2.6, 2.6, 2.62]}, "next_atom_beyond_those_A": 4.11, "Voronoi_volume_A3": 13.4}, "nearest_atom_to_that_site_now_A": 2.46, "B_to_that_A": 3.06, "over_the_lowest_form_eV": {"r²SCAN": 0.1}}, {"form": "F", "B": {"neighbours_A": {"Si": [1.94, 1.94]}, "next_atom_beyond_those_A": 2.35, "Voronoi_volume_A3": 14.6, "from_the_nearest_Si_site_A": 1.64, "Bader_charge_e": -1.53}, "emptiest_Si_site_before_it_was_emptied": {"neighbours_A": {"Si": [2.58, 2.63, 2.63, 2.63, 2.63, 3.2, 3.2, 3.2, 3.2], "Mo": [2.6, 2.6, 2.6, 2.6, 2.62]}, "next_atom_beyond_those_A": 4.11, "Voronoi_volume_A3": 13.4}, "nearest_atom_to_that_site_now_A": 1.68, "B_to_that_A": 1.68, "over_the_lowest_form_eV": {"r²SCAN": 0.24}}], "main_hops": [{"hop": 1, "between_forms": ["E", "F"], "atoms_that_move_A": [["B", 1.59]], "B_at_the_top": {"neighbours_A": {"Si": [1.98, 1.98], "Mo": [2.34, 2.34, 2.52]}, "next_atom_beyond_those_A": 2.99, "Voronoi_volume_A3": 14.4, "Bader_charge_e": -1.37}, "top_over_its_two_ends_eV": {"r²SCAN": [0.14, 0.0]}, "top_over_the_lowest_form_eV": {"r²SCAN": 0.24}}, {"hop": 2, "between_forms": ["C", "E"], "atoms_that_move_A": [["Si", 2.44]], "Si_at_the_top": {"neighbours_A": {"Mo": [2.36, 2.45, 2.69], "Si": [2.39, 2.73, 2.86], "B": [2.6]}, "next_atom_beyond_those_A": 3.0, "Voronoi_volume_A3": 16.2, "Bader_charge_e": 0.07}, "top_over_its_two_ends_eV": {"r²SCAN": [0.54, 0.52]}, "top_over_the_lowest_form_eV": {"r²SCAN": 0.61}}], "lowest_route_in_any_direction": {"hops_in_a_repeat": 6, "repeat_A": 3.2, "highest_hop": 2, "migration_barrier_eV": {"r²SCAN": 0.61, "PBEsol": 0.61, "RPBE": 0.55}}}], "at_the_interface": [{"defect": "B in place of Si, with one Si vacancy", "searched": {"PET-MAD": {"starts": 233, "forms": 321, "paths": 594}, "r²SCAN": {"forms": 20, "paths": 20, "further_tops_looked_at": 13}}, "forms": [{"form": "A", "B": {"height_A": -0.01, "neighbours_A": {"N": [1.36]}, "next_atom_beyond_those_A": 2.18, "Voronoi_volume_A3": 13.9, "from_the_nearest_Si_site_A": 1.03, "Bader_charge_e": 0.82}, "emptiest_Si_site_before_it_was_emptied": {"height_A": 0.32, "neighbours_A": {"N": [1.83, 1.83, 1.84]}, "next_atom_beyond_those_A": 2.43, "Voronoi_volume_A3": 11.6}, "nearest_atom_to_that_site_now_A": 1.91, "B_to_that_A": 4.54, "over_the_lowest_form_eV": {"r²SCAN": 0.0}}, {"form": "B", "B": {"height_A": -2.33, "neighbours_A": {"Mo": [2.12, 2.26, 2.47, 2.56, 2.71], "Si": [2.29, 2.46, 2.63]}, "next_atom_beyond_those_A": 2.77, "Voronoi_volume_A3": 11.5, "from_the_nearest_Si_site_A": 0.41, "Bader_charge_e": -0.62}, "emptiest_Si_site_before_it_was_emptied": {"height_A": 0.32, "neighbours_A": {"N": [1.83, 1.83, 1.84]}, "next_atom_beyond_those_A": 2.43, "Voronoi_volume_A3": 11.6}, "nearest_atom_to_that_site_now_A": 1.89, "B_to_that_A": 4.04, "over_the_lowest_form_eV": {"r²SCAN": 0.29}}, {"form": "C", "B": {"height_A": -0.11, "neighbours_A": {"N": [1.42]}, "next_atom_beyond_those_A": 2.16, "Voronoi_volume_A3": 12.2, "from_the_nearest_Si_site_A": 1.13, "Bader_charge_e": 0.63}, "emptiest_Si_site_before_it_was_emptied": {"height_A": -2.06, "neighbours_A": {"Si": [2.53, 2.53, 2.58, 2.64], "Mo": [2.57, 2.57, 2.59, 2.61]}, "next_atom_beyond_those_A": 3.13, "Voronoi_volume_A3": 15.5}, "nearest_atom_to_that_site_now_A": 2.33, "B_to_that_A": 4.92, "over_the_lowest_form_eV": {"r²SCAN": 1.2}}], "main_hops": [{"hop": 1, "between_forms": ["one that isn't listed", "B"], "atoms_that_move_A": [["B", 2.71], ["Si", 0.98]], "B_at_the_top": {"height_A": -0.74, "neighbours_A": {"N": [1.99], "Mo": [2.15, 2.16], "Si": [2.31, 2.51, 2.58]}, "next_atom_beyond_those_A": 3.34, "Voronoi_volume_A3": 14.1, "Bader_charge_e": -0.25}, "top_over_the_lowest_form_eV": {"r²SCAN": 1.59}}, {"hop": 2, "between_forms": ["one that isn't listed", "one that isn't listed"], "atoms_that_move_A": [["Si", 2.48]], "Si_at_the_top": {"height_A": -1.75, "neighbours_A": {"Mo": [2.36, 2.38, 2.55, 2.74]}, "next_atom_beyond_those_A": 3.14, "Voronoi_volume_A3": 18.8, "Bader_charge_e": -0.08}, "top_over_the_lowest_form_eV": {"r²SCAN": 1.68}}, {"hop": 3, "between_forms": ["C", "B"], "atoms_that_move_A": [["B", 3.31], ["Si", 2.28]], "B_at_the_top": {"height_A": -0.49, "neighbours_A": {"Si": [1.96, 2.41], "Mo": [2.11, 2.37], "N": [2.17]}, "next_atom_beyond_those_A": 2.63, "Voronoi_volume_A3": 12.5, "Bader_charge_e": -0.76}, "top_over_its_two_ends_eV": {"r²SCAN": [0.49, 1.4]}, "top_over_the_lowest_form_eV": {"r²SCAN": 1.7}}], "lowest_route_along_[-111]": {"hops_in_a_repeat": 34, "repeat_A": {"[-111]": 4.54, "the normal to [-111]": 7.84}, "highest_hop": 3, "migration_barrier_eV": {"r²SCAN": 1.7, "PBEsol": 1.69, "RPBE": 1.73}}, "lowest_route_along_the_normal_to_[-111]": {"hops_in_a_repeat": 34, "repeat_A": {"[-111]": 4.54, "the normal to [-111]": 7.84}, "highest_hop": 3, "migration_barrier_eV": {"r²SCAN": 1.7, "PBEsol": 1.69, "RPBE": 1.73}}}], "result": {"in the perfect crystal": {"migration_barrier_eV": {"r²SCAN": 0.61, "PBEsol": 0.61, "RPBE": 0.55}}, "along [-111]": {"migration_barrier_eV": {"r²SCAN": 1.7, "PBEsol": 1.69, "RPBE": 1.73}}, "along the normal to [-111]": {"migration_barrier_eV": {"r²SCAN": 1.7, "PBEsol": 1.69, "RPBE": 1.73}}, "segregation_energy_eV_negative_if_bound": {"r²SCAN": -2.18, "PBEsol": -1.6, "RPBE": -2.09}, "easiest_top_over_the_lowest_state_in_the_perfect_crystal_eV": {"r²SCAN": -0.48, "PBEsol": 0.09, "RPBE": -0.37}, "easiest_direction_less_the_perfect_crystal_eV": {"r²SCAN": 1.08, "PBEsol": 1.08, "RPBE": 1.17}, "agreement": "The methods agree on the sign. In r²SCAN, PBEsol and RPBE the migration barrier is higher along the interface. They span 0.09 eV, or 8% of the largest.", "with_the_segregation_energy_counted": {"about": "That difference plus the segregation energy is the change in the activation energy of the flux that this defect carries, while it's dilute and in equilibrium with the perfect crystal. A strongly bound one soon fills its sites, and then gains less. Another defect may carry more.", "easiest_direction_less_the_perfect_crystal_eV": {"r²SCAN": -1.1, "PBEsol": -0.52, "RPBE": -0.92}, "agreement": "The methods agree on the sign. In r²SCAN, PBEsol and RPBE that flux has a lower activation energy along the interface. They span 0.58 eV, or 53% of the largest."}, "log10_rates": {"about": "The common logarithm of (kT/h) exp(−E/kT), per second, with that migration barrier as E. The prefactor is assumed, and entropies and correlation are left out, so it may be off by a few powers of ten. It's for a defect that is already there.", "at_100_C": {"easiest direction": {"r²SCAN": -10.1, "PBEsol": -9.9, "RPBE": -10.5, "spread": 0.6}, "perfect crystal": {"r²SCAN": 4.7, "PBEsol": 4.7, "RPBE": 5.5, "spread": 0.8}}, "at_400_C": {"easiest direction": {"r²SCAN": 0.4, "PBEsol": 0.5, "RPBE": 0.2, "spread": 0.3}, "perfect crystal": {"r²SCAN": 8.6, "PBEsol": 8.6, "RPBE": 9.0, "spread": 0.4}}}}, "structures": {"of": "B in place of Si, with one Si vacancy, at the interface, relaxed in r²SCAN", "cell_A": [[9.0347, 0.0, 0.0], [4.4959, 7.8367, 0.0], [1.022, 0.5919, 23.6454]], "interface_at_z_A": 11.82, "symbols": "Mo Mo Mo Mo Ti Ti Ti Ti Ti Ti Ti Ti Ti N N N N N N N N N Si Si Si Si Si Si Si Si Mo Mo Mo Mo Mo Mo Mo Mo Mo Mo Mo Mo Mo Mo Mo Mo Mo Mo Mo Mo N N N N N N N N N Ti Ti Ti Ti Ti Ti Ti Ti Ti N N N N N N N N N Ti Ti Ti Ti Ti Ti Ti Ti Ti N N N N N N N N N Mo Mo Si Si Si Si Si Si Si Si Si Si Si Si Si Si Si Si Si Si Si Si Si Si Si Si Si Si Si Si Si Si Si Si Si Si Si Si Si Si Si Si Si Si B", "lowest_form_A": [[4.51, 1.83, 22.25], [9.05, 1.76, 21.85], [6.72, 5.64, 22.26], [11.35, 5.63, 22.25], [7.48, 6.09, 19.26], [4.51, 0.9, 19.25], [5.97, 3.5, 19.18], [10.53, 6.09, 19.25], [7.52, 0.87, 19.2], [9.01, 3.48, 19.15], [4.49, 6.07, 19.18], [1.48, 0.88, 19.15], [2.99, 3.49, 19.2], [9.01, 5.1, 20.23], [10.59, 7.89, 20.31], [7.52, 2.63, 20.37], [12.02, 5.24, 20.22], [13.54, 7.84, 20.37], [10.52, 2.62, 20.31], [6.03, 5.24, 20.21], [7.39, 7.9, 20.23], [4.51, 2.61, 20.22], [6.8, 3.04, 22.03], [4.54, 4.38, 22.4], [11.23, 3.02, 22.0], [9.05, 4.55, 21.96], [8.98, 6.95, 22.47], [6.93, 8.21, 21.96], [13.53, 7.01, 22.03], [11.17, 8.22, 22.04], [9.14, 7.05, 0.83], [4.6, 7.05, 0.76], [6.88, 3.1, 0.76], [2.34, 3.11, 0.84], [10.25, 5.08, 3.07], [5.74, 5.08, 3.07], [8.01, 1.16, 3.05], [3.49, 1.16, 3.07], [2.35, 3.12, 5.34], [6.87, 3.12, 5.33], [4.6, 7.04, 5.33], [9.13, 7.04, 5.34], [3.49, 1.15, 7.6], [8.03, 1.17, 7.62], [5.73, 5.07, 7.6], [10.25, 5.08, 7.6], [9.23, 7.1, 9.81], [4.61, 6.95, 9.86], [6.8, 3.17, 9.86], [2.32, 3.1, 9.87], [4.65, 2.7, 13.15], [5.82, 5.12, 13.0], [7.42, 7.88, 13.14], [7.38, 2.7, 13.13], [9.01, 5.14, 13.14], [10.48, 7.83, 13.05], [10.62, 2.67, 13.01], [12.16, 5.31, 13.15], [13.52, 7.68, 13.13], [3.08, 1.82, 14.11], [4.47, 4.34, 14.4], [6.05, 6.99, 14.34], [6.02, 1.72, 14.3], [7.55, 4.39, 14.34], [8.88, 6.9, 14.09], [8.99, 1.72, 14.17], [10.62, 4.38, 14.11], [12.0, 6.99, 14.3], [4.5, 0.87, 15.47], [6.01, 3.49, 15.55], [7.52, 6.11, 15.51], [7.52, 0.87, 15.49], [9.02, 3.47, 15.48], [10.51, 6.1, 15.47], [1.48, 0.88, 15.48], [2.98, 3.48, 15.49], [4.5, 6.1, 15.55], [7.54, 7.83, 16.69], [4.5, 2.63, 16.74], [6.03, 5.25, 16.72], [10.5, 7.84, 16.73], [7.5, 2.58, 16.72], [9.03, 5.27, 16.69], [13.48, 7.85, 16.72], [10.54, 2.62, 16.66], [12.03, 5.22, 16.74], [9.01, 6.97, 17.96], [6.02, 1.73, 17.95], [7.52, 4.36, 17.92], [12.01, 6.98, 17.95], [9.02, 1.74, 17.94], [10.52, 4.35, 17.92], [6.0, 6.98, 17.92], [2.99, 1.75, 17.92], [4.5, 4.36, 17.96], [8.98, 3.4, 12.06], [1.4, 0.88, 12.06], [6.91, 0.52, 0.74], [4.62, 1.8, 0.79], [2.36, 0.54, 0.78], [9.1, 1.79, 0.68], [9.15, 4.4, 0.78], [6.84, 5.72, 0.88], [4.63, 4.44, 0.84], [11.38, 5.74, 0.79], [12.53, 6.4, 3.05], [10.25, 7.69, 3.08], [8.02, 6.4, 3.08], [5.71, 7.69, 3.06], [10.27, 2.47, 3.06], [7.99, 3.75, 3.06], [5.77, 2.47, 3.05], [3.46, 3.76, 3.07], [4.62, 4.43, 5.34], [11.37, 5.73, 5.33], [9.14, 4.43, 5.34], [6.85, 5.72, 5.33], [2.37, 0.52, 5.34], [9.12, 1.81, 5.35], [6.9, 0.52, 5.34], [4.61, 1.8, 5.33], [5.75, 2.47, 7.62], [3.44, 3.75, 7.62], [10.27, 2.47, 7.69], [8.0, 3.77, 7.64], [8.0, 6.39, 7.58], [5.73, 7.68, 7.64], [12.52, 6.38, 7.62], [10.26, 7.7, 7.63], [6.9, 0.52, 9.89], [4.58, 1.82, 9.89], [2.48, 0.43, 9.89], [9.0, 1.73, 10.03], [9.12, 4.57, 9.89], [6.89, 5.74, 9.85], [4.58, 4.4, 9.79], [11.37, 5.69, 9.89], [4.44, 6.08, 12.2], [5.97, 3.45, 12.2], [9.98, 7.53, 11.82]], "top_of_the_easiest_route_A": [[4.51, 1.83, 22.25], [9.05, 1.76, 21.85], [6.72, 5.64, 22.26], [11.35, 5.63, 22.25], [7.48, 6.09, 19.26], [4.51, 0.9, 19.25], [5.97, 3.5, 19.18], [10.53, 6.09, 19.25], [7.52, 0.87, 19.2], [9.01, 3.48, 19.15], [4.49, 6.07, 19.18], [1.48, 0.88, 19.15], [2.99, 3.49, 19.2], [9.01, 5.1, 20.23], [10.59, 7.89, 20.31], [7.52, 2.63, 20.37], [12.02, 5.24, 20.22], [13.54, 7.84, 20.37], [10.52, 2.62, 20.31], [6.03, 5.24, 20.21], [7.39, 7.9, 20.23], [4.51, 2.61, 20.22], [6.8, 3.04, 22.03], [4.54, 4.38, 22.4], [11.23, 3.02, 22.0], [9.05, 4.55, 21.96], [8.98, 6.95, 22.47], [6.93, 8.21, 21.96], [13.53, 7.01, 22.03], [11.17, 8.22, 22.04], [9.15, 7.06, 0.82], [4.6, 7.06, 0.75], [6.89, 3.12, 0.75], [2.35, 3.12, 0.83], [10.27, 5.1, 3.06], [5.76, 5.09, 3.06], [8.03, 1.18, 3.03], [3.51, 1.17, 3.06], [2.37, 3.15, 5.31], [6.9, 3.14, 5.3], [4.63, 7.07, 5.3], [9.15, 7.06, 5.33], [3.52, 1.19, 7.56], [8.05, 1.2, 7.58], [5.74, 5.09, 7.52], [10.29, 5.11, 7.59], [9.25, 7.17, 9.9], [4.64, 7.04, 9.81], [6.86, 3.14, 9.8], [2.35, 3.14, 9.82], [4.71, 2.4, 12.89], [5.77, 5.04, 12.96], [7.63, 7.96, 13.05], [7.42, 2.72, 13.18], [8.95, 5.18, 13.26], [10.41, 7.86, 13.22], [10.54, 2.61, 13.13], [12.06, 5.28, 12.98], [13.51, 7.63, 13.1], [2.95, 1.78, 14.26], [4.45, 4.34, 14.38], [6.1, 7.02, 14.23], [6.04, 1.7, 14.4], [7.54, 4.37, 14.34], [8.99, 6.82, 14.28], [8.96, 1.68, 14.14], [10.56, 4.34, 14.15], [11.92, 7.01, 14.2], [4.48, 0.88, 15.54], [5.97, 3.49, 15.53], [7.49, 6.09, 15.52], [7.52, 0.85, 15.51], [9.0, 3.46, 15.48], [10.51, 6.08, 15.49], [1.48, 0.86, 15.46], [2.96, 3.49, 15.5], [4.49, 6.06, 15.48], [7.52, 7.82, 16.73], [4.48, 2.63, 16.75], [6.01, 5.23, 16.72], [10.5, 7.84, 16.76], [7.48, 2.59, 16.72], [9.0, 5.25, 16.74], [13.48, 7.82, 16.68], [10.52, 2.61, 16.66], [11.99, 5.21, 16.72], [9.0, 6.96, 17.98], [6.01, 1.73, 17.96], [7.51, 4.35, 17.93], [12.02, 6.97, 17.94], [9.01, 1.72, 17.93], [10.51, 4.34, 17.93], [5.99, 6.98, 17.92], [2.97, 1.74, 17.93], [4.48, 4.36, 17.96], [9.17, 3.52, 11.85], [1.36, 0.89, 11.99], [6.92, 0.53, 0.73], [4.63, 1.81, 0.78], [2.36, 0.54, 0.78], [9.11, 1.8, 0.67], [9.16, 4.41, 0.78], [6.85, 5.72, 0.87], [4.64, 4.44, 0.83], [11.38, 5.74, 0.78], [12.54, 6.42, 3.03], [10.26, 7.7, 3.07], [8.03, 6.41, 3.07], [5.73, 7.71, 3.04], [10.28, 2.48, 3.05], [8.01, 3.77, 3.04], [5.78, 2.49, 3.03], [3.48, 3.78, 3.06], [4.64, 4.46, 5.34], [11.4, 5.75, 5.3], [9.16, 4.46, 5.33], [6.88, 5.75, 5.32], [2.39, 0.54, 5.33], [9.15, 1.83, 5.32], [6.92, 0.54, 5.32], [4.63, 1.83, 5.3], [5.78, 2.49, 7.57], [3.49, 3.79, 7.59], [10.3, 2.49, 7.64], [7.99, 3.81, 7.58], [8.02, 6.42, 7.69], [5.77, 7.68, 7.62], [12.56, 6.42, 7.56], [10.27, 7.72, 7.64], [6.95, 0.57, 9.83], [9.1, 1.79, 9.93], [8.98, 4.64, 9.68], [6.95, 8.34, 9.78], [4.69, 4.48, 9.74], [11.49, 5.81, 9.81], [4.44, 6.06, 12.14], [9.13, 8.53, 12.19], [4.59, 1.92, 9.78], [6.09, 3.39, 12.15], [6.22, -2.99, 11.33]]}, "run_times": ["search for forms and paths on the learned potential PET-MAD, 2 runs (140 atoms): 46 to 4,768 s each on 16 vCPUs (AMD EPYC, Intel Xeon).", "r²SCAN relaxations of forms, paths and saddles in the DFT code, 18 runs (140 atoms): 16 to 187 s each on one H100.", "force constants on the learned potential PET-MAD, from which DFT's optimiser starts, 10 runs (140 atoms): 49 to 276 s each on 8 vCPUs (AMD EPYC, Intel Xeon).", "search for forms and paths on the learned potential PET-MAD, 19 runs (80 to 140 atoms): 2 to 1,093 s each on 8 vCPUs (AMD EPYC, Intel Xeon).", "r²SCAN single point, with a search for lower electronic states, in the DFT code, 8 runs (140 to 432 atoms): 45 to 69 s each on one H100.", "PBEsol stresses of the perfect crystal, for its lattice, in the DFT code (3 atoms): 20 s on 16 vCPUs (AMD EPYC).", "PBEsol single point, with a search for lower electronic states, in the DFT code, 5 runs (140 to 432 atoms): 22 to 35 s each on one H100.", "RPBE stresses of the perfect crystal, for its lattice, in the DFT code (3 atoms): 19 s on 16 vCPUs (AMD EPYC).", "RPBE single point, with a search for lower electronic states, in the DFT code, 5 runs (140 to 432 atoms): 20 to 32 s each on one H100.", "r²SCAN single point, with a search for lower electronic states, in the DFT code (141 atoms): 39 s on one H200.", "PBEsol single point, with a search for lower electronic states, in the DFT code (141 atoms): 22 s on one H200.", "RPBE single point, with a search for lower electronic states, in the DFT code (141 atoms): 22 s on one H200.", "r²SCAN relaxations of forms, paths and saddles in the DFT code, 6 runs (80 atoms): 413 to 736 s each on 8 vCPUs (AMD EPYC 9755, Intel Xeon 6975P-C).", "r²SCAN single point, with a search for lower electronic states, in the DFT code, 11 runs (80 to 81 atoms): 231 to 530 s each on 8 vCPUs (AMD EPYC, AMD EPYC 9755, Intel Xeon).", "PBEsol single point, with a search for lower electronic states, in the DFT code, 6 runs (80 to 81 atoms): 78 to 185 s each on 8 vCPUs (AMD EPYC, AMD EPYC 9755).", "RPBE single point, with a search for lower electronic states, in the DFT code, 6 runs (80 to 81 atoms): 99 to 237 s each on 8 vCPUs (AMD EPYC, AMD EPYC 9755).", "r²SCAN relaxation (80 atoms): 88 s on 8 vCPUs (AMD EPYC 9755).", "rev-vdW-DF2 stresses of the perfect crystal, for its lattice, in the DFT code (3 atoms): 36 s on 16 vCPUs (Intel Xeon).", "rev-vdW-DF2 single point, with a search for lower electronic states, in the DFT code, 2 runs (80 to 81 atoms): 112 to 154 s each on 8 vCPUs (AMD EPYC, AMD EPYC 9755).", "r²SCAN relaxation (431 atoms): 16 s on one H100.", "rev-vdW-DF2 single point, with a search for lower electronic states, in the DFT code, 2 runs (431 to 432 atoms): 23 to 34 s each on one H100."]}